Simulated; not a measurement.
{"property": "segregation of a dopant, solute or vacancy to a planar fault", "host": "ZrN", "host_structure": "rock-salt", "fault": "coherent twin boundary through the cations on (1 1 1)", "guest": "Cu on a site of Zr", "series": ["Guests on sites of Zr at the coherent twin boundary through the cations on (1 1 1) in rock-salt ZrN"], "definition": "A segregation energy is that of the cell with the guest at a site, less that with it at the reference, 8.0 Å from the fault's middle. A negative one means that the fault binds the guest. The crystal is mirrored across the boundary.", "method": "r²SCAN, with plane waves and PAW, in a fixed periodic cell of 252 sites, in which the faults lie 19 Å apart and the guest 9.7 Å from its images. The learned potential PET-MAD, which knows no charge, relaxed 12 starts, with the guest or its neighbours pushed off each site. r²SCAN relaxed every atom, from each ideal site and from a form off it, keeping each start's symmetry. The plane waves faded out smoothly about a cutoff of 510 eV, with Gaussian smearing of 0.2 eV, and energies are taken to zero width. It was relaxed on 3×3×1 k-points, and its energy is on 8×8×2. The DFT code's search for lower electronic states ran on each final structure, on the coarser mesh, and included magnetic ones. PBEsol and RPBE repeated the main sites as single points on r²SCAN's structures, at 480 and 480 eV. The structures were scaled by 0.993 for PBEsol and 1.007 for RPBE, which brings the pure host to that functional's own volume. There is no spin–orbit coupling, and no vibration or temperature. Neighbours are listed out to 2.80 Å, or to 1.22 times the nearest one's distance if that is more. The guest was also pushed 0.3 Å and relaxed again, at the twin's own site along the normal and both ways in the plane, and at the farthest site along the normal.", "known_errors": "These segregation energies haven't been checked against measurements. Wider or longer cells, or denser k-meshes, moved the energies of ten substitutional solutes in nonmagnetic elemental metals by 0.005 eV (5%) on average, and at most by 0.02. Larger cells weren't tried in compounds. A search with three times the starts and no symmetry changed one of 13 cases drawn at random, none of them an interstitial, by over 0.01 eV. That was Ni in TiN, by 0.06, which can leave its site in several directions. A metal's expansion is an estimate, corrected by the finer mesh's stress and a guessed stiffness, and can differ by 0.05 Å from its relaxed structure's.", "doubts": ["Some of these results are doubtful; see the notes after them."], "segregation_energy_on_the_site_nearest_the_fault's_middle_eV": {"r2SCAN": 0.766, "PBEsol": 0.493, "RPBE": 0.524}, "agreement": "The methods agree on the sign. They span 0.273, or 46% of their mean size.", "lowest_site_near_the_fault": {"height_ang": -2.68, "segregation_energy_eV": {"r2SCAN": 0.075, "PBEsol": 0.043, "RPBE": 0.053}}, "sites": [{"height_ang": 0.0, "segregation_energy_eV": {"r2SCAN": 0.766, "PBEsol": 0.493, "RPBE": 0.524}, "r2SCAN": {"without_the_guest": {"neighbours_ang": "6 N at 2.339", "bader_charge_e": 1.74}, "neighbours_ang": "3 N at 2.131, 3 N at 2.754", "move_off_the_site_ang": 0.5, "bader_charge_e": 0.54, "segregation_on_the_coarser_mesh_eV": 0.65}}, {"height_ang": -2.68, "segregation_energy_eV": {"r2SCAN": 0.075, "PBEsol": 0.043, "RPBE": 0.053}, "r2SCAN": {"without_the_guest": {"neighbours_ang": "3 N at 2.266, 3 N at 2.285", "bader_charge_e": 2.06}, "neighbours_ang": "3 N at 2.090, 3 N at 2.686", "move_off_the_site_ang": 0.47, "bader_charge_e": 0.62, "segregation_on_the_coarser_mesh_eV": 0.116}}, {"height_ang": -5.34, "segregation_energy_eV": {"r2SCAN": -0.063}, "r2SCAN": {"without_the_guest": {"neighbours_ang": "3 N at 2.289, 3 N at 2.311", "bader_charge_e": 1.95}, "neighbours_ang": "3 N at 2.108, 3 N at 2.682", "move_off_the_site_ang": 0.52, "bader_charge_e": 0.61, "segregation_on_the_coarser_mesh_eV": -0.1}}, {"height_ang": -7.97, "role": "the reference", "stands_at_eV": 0.0, "r2SCAN": {"without_the_guest": {"neighbours_ang": "3 N at 2.286, 3 N at 2.297", "bader_charge_e": 1.98}, "neighbours_ang": "3 N at 2.104, 3 N at 2.676", "move_off_the_site_ang": 0.5, "bader_charge_e": 0.62}}], "change_in_the_fault's_energy_for_each_percent_of_those_sites_mJ_per_m2": {"about": "It's an estimate for dilute guests spread at random, with no segregation. One part sums the energies on the 3 atomic planes of Zr nearest the fault, and is uncertain by about 3.3, from the reference alone. The other is from the fault's own stress, as each per cent changes the lattice by −0.019%, taken as alike along all axes.", "r2SCAN": 15.1, "its_parts": {"from_the_sites": 16.1, "from_the_lattice": -1.0}}, "relaxation_volume_at_the_reference_from_the_cell's_pressure_r2SCAN_ang3": -1.4, "clean_fault_r2SCAN": {"energy_mJ_per_m2": 43.8, "expansion_along_the_normal_ang": 0.08, "volume_for_each_site_ang3": 12.1}, "perfect_crystal_r2SCAN": {"space_group": "Fm-3m (225)", "unstrained_cell_to_which_the_indices_refer": {"a_ang": 4.586, "b_ang": 4.586, "c_ang": 4.586, "alpha": 90.0, "beta": 90.0, "gamma": 90.0}, "bulk_modulus_at_fixed_shape_and_sites_GPa": 262}, "structures_r2SCAN": {"about": "The atoms are those nearest the guest, in Å from it, with z along the fault's normal.", "cell_ang": [[9.729, 0.0, 0.0], [-4.864, 8.425, 0.0], [0.0, 0.0, 37.212]], "at_a_height_of_0.0_ang": ["Cu 0.000 0.000 0.000", "N -1.669 -0.964 0.910", "N 0.000 1.927 0.910", "N 1.669 -0.964 0.910", "N -1.685 -0.973 -1.949", "N 0.000 1.946 -1.949", "N 1.685 -0.973 -1.949", "Zr 1.616 0.933 2.169", "Zr 0.000 -1.866 2.169", "Zr -1.616 0.933 2.169", "Zr 1.591 2.817 -0.515", "Zr -1.644 -2.787 -0.515", "Zr 3.235 -0.030 -0.515", "Zr 1.644 -2.787 -0.515", "Zr -3.235 -0.030 -0.515", "Zr -1.591 2.817 -0.515", "N 0.000 0.000 3.484", "Zr 1.590 0.918 -3.132", "Zr 0.000 -1.836 -3.132", "Zr -1.590 0.918 -3.132", "N 3.225 1.862 0.885", "N 0.000 -3.724 0.885", "N -3.225 1.862 0.885", "N 3.228 1.864 -1.894", "N 0.000 -3.728 -1.894", "N -3.228 1.864 -1.894"], "at_the_reference": ["Cu 0.000 0.000 0.000", "N -1.667 -0.963 -0.848", "N 0.000 1.925 -0.848", "N 1.667 -0.963 -0.848", "N 1.662 0.959 1.864", "N 0.000 -1.919 1.864", "N -1.662 0.959 1.864", "Zr 1.622 0.936 -2.144", "Zr 0.000 -1.873 -2.144", "Zr -1.622 0.936 -2.144", "Zr 1.605 2.769 0.520", "Zr -1.596 -2.774 0.520", "Zr 3.200 0.005 0.520", "Zr 1.596 -2.774 0.520", "Zr -3.200 0.005 0.520", "Zr -1.605 2.769 0.520", "N 0.000 0.000 -3.458", "Zr -1.590 -0.918 3.085", "Zr 0.000 1.835 3.085", "Zr 1.590 -0.918 3.085", "N 3.241 1.871 -0.820", "N 0.000 -3.742 -0.820", "N -3.241 1.871 -0.820", "N 3.244 -1.873 1.812", "N 0.000 3.746 1.812", "N -3.244 -1.873 1.812"]}, "notes_on_the_results": {"doubts": ["The two farthest sites differ by 0.063 eV, or 8% of the largest energy near the fault, so the reference is that uncertain.", "The guest lies 0.5 Å off its site at the reference, and not every direction was tried at each site. "]}, "run_times": ["r²SCAN relaxation of the perfect crystal, in the DFT code (2 atoms): 22 s on 8 vCPUs (AMD EPYC).", "a search of a boundary's structures on the learned potential PET-MAD (28 atoms): 44 s on 16 vCPUs (Intel Xeon).", "r²SCAN relaxation of a fault, with single points of it and of the perfect crystal, in the DFT code (28 atoms): 509 s on 16 vCPUs (AMD EPYC).", "a search of a guest's sites and forms on the learned potential PET-MAD (252 atoms): 85 s on 16 vCPUs (Intel Xeon).", "r²SCAN runs of the wide cell without a guest, in the DFT code, 2 runs (252 atoms): 241 to 936 s each on 16 vCPUs (AMD EPYC).", "r²SCAN relaxation and single point of a guest at one site, in the DFT code, 12 runs (252 atoms): 1,298 to 2,982 s each on 32 vCPUs (AMD EPYC, Intel Xeon).", "PBEsol search for the perfect crystal's volume, in the DFT code (2 atoms): 23 s on 8 vCPUs (Intel Xeon).", "PBEsol single points on r²SCAN's structures, in the DFT code, 3 runs (252 atoms): 38 to 52 s each on one H100.", "RPBE search for the perfect crystal's volume, in the DFT code (2 atoms): 23 s on 8 vCPUs (Intel Xeon).", "RPBE single points on r²SCAN's structures, in the DFT code, 3 runs (252 atoms): 39 to 53 s each on one H100."]}